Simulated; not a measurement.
{"formula": "CaPt5As", "space_group": "P4/mmm", "property": "Bader charges", "method": {"name": "r²SCAN, with Bader's analysis of the density", "program": "our DFT code", "known_error": "In our tests on over 100 crystals, our DFT code's and VASP's mean charges of an element differed by 0.01 e in the median, and by about 0.3 e at most, in perchlorates, where our DFT code's match a calculation with all the electrons."}, "notes": ["Sites are numbered by element in the order of the structure's list, and are given only where an element's atoms differ by 0.05 e or more.", "A Bader charge is not an oxidation state: in a salt it's usually smaller, and in an alloy it also counts how the atoms share the space.", "Our own script averages the atoms' charges, and gives any maximum of the density on a bond between two like atoms of a non-metal or metalloid to those atoms.", "Electrons between the atoms, as in an electride, count as an atom's unless the density has a maximum there.", "The values leave out spin–orbit coupling."], "values": {"mean_charges_e": {"Ca": 1.35, "Pt": -0.36, "As": 0.47}, "charges_of_unlike_sites_e": {"Pt1": -0.49, "Pt2": -0.33}, "mean_basin_volumes_Å3": {"Ca": 10.4, "Pt": 18.9, "As": 12.5}}, "structure": {"cell": {"a": 4.021, "c": 7.266}, "sites": [["Ca", "1a", 0, 0, 0], ["Pt", "1c", 0.5, 0.5, 0], ["Pt", "4i", 0, 0.5, 0.2905], ["As", "1d", 0.5, 0.5, 0.5]], "relaxed_in": "r²SCAN", "starting_structure": "a guess, made by putting other elements into another crystal's structure, and relaxing or resizing it with learned potentials"}, "ground_state": {"method": "r²SCAN", "program": "our DFT code", "energy_above_hull_meV_per_atom": 76, "magnetic_order": "none"}, "run_times": {"this_property": ["Our DFT code, r²SCAN single point with Bader charges (7 atoms, 720 k-points): 15 s on 4 vCPUs (AMD EPYC)."]}}